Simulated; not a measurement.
{"material": "Pbca HfO₂(010) on R-3m NaN₃(01-12)", "family": "junctions of semiconductors and insulators", "design": {"substrate": "NaN3", "film": "HfO2 Pbca", "fit": 1}, "method": "One abrupt interface between two stoichiometric slabs in vacuum, at 0 K, with the film strained to the substrate. Indices are on the axes of each space group's standard setting. Each crystal was relaxed beforehand in r²SCAN+rVV10 in VASP. The learned potential PET-MAD ranked its faces and endings, and with D3 chose the arrangement, and but for magnetic metals and some other magnets set the film's thinning and inner displacements and each slab's far face, which DFT holds as they are. r²SCAN+rVV10 in our DFT code (PAW, 480 eV, dipole correction) relaxed up to 6 Å on each side of the interface, and the same atoms of each slab alone, for up to three pairs of endings. The values are those of the pair with the highest work of separation less the cost of its two cuts, which is the potential's less what the bare slabs gain in DFT. Band edges are those of the unstrained bulk crystals in HSE06, plus any spin–orbit shift from r²SCAN in VASP, lined up by the atoms' potentials in each slab's middle, and followed to the interface along any field there.", "check_against_measurements": {"summary": "The valence offsets were compared with published measurements on 103 pairs, whatever face was measured, and the conduction offsets on 40, many of them derived from measured gaps. They were 0.91 and 0.93 eV off (root mean square). Half of the valence offsets were within 0.38 eV, but 19 missed by over 1 eV, and the worst by 3.9 eV. Sorted afterwards, those with a face that is said to be made neutral by a partly filled plane, or with a warning of a field, did no better than predicting no change, and those with a gap of over 6 eV were about 1.2 eV off. The work and the dipole are unchecked. About a fifth of the library was added after this comparison: most of its magnets, ordered alloys and semimetals, every crystal of over 24 atoms, and those with Pr, Nd or a noble gas.", "properties": {"valence offset": {"bar": "missed, with a mean error in a change of 0.92 eV, against a bar of 0.35 and 1.76 for predicting no change", "least_change_taken_as_resolved": "0.95 eV"}, "conduction offset": {"bar": "missed, with a mean error in a change of 0.70 eV, against a bar of 0.35 and 1.42 for predicting no change", "least_change_taken_as_resolved": "0.95 eV"}}}, "known_limit": "Our DFT code often warns that a k-mesh, which is shifted off Γ, lacks the crystal's symmetry. For 107 bulk crystals with that warning, the HSE06 gaps were within 0.1 eV of VASP's. Its effect on the slabs is untested.", "warnings": ["Nothing tests how far the two crystals would react in time, or whether this interface could be grown. Other faces, endings or oxygen contents can give very different values."], "caution": "Some of these results are doubtful; see the notes after them.", "substrate": {"formula": "NaN3", "space_group": "R-3m", "lattice_lengths_A": [3.551, 3.551, 15.253], "face": "(01-12)", "cells_in_the_ending": 1, "outer_planes_before_relaxing": "N, NaN at 0.4 Å, N at 0.9 Å, N at 2.9 Å", "on_the_relaxed_bare_face": "each element's outermost atom lies at a depth of 0.0 Å for N and 0.3 Å for Na", "hse06_gap_eV": 5.24, "r2scan_rvv10_gap_without_spin_orbit_coupling_eV": 4.34, "spin_orbit_coupling_included": false, "bare_ionisation_energy_eV": 5.93, "bare_electron_affinity_eV": 0.69}, "film": {"formula": "HfO2", "space_group": "Pbca", "lattice_lengths_A": [5.037, 9.968, 5.214], "face": "(010)", "cells_in_the_ending": 1, "outer_planes_before_relaxing": "O₂, Hf₂ at 0.9 Å, O₂ at 1.8 Å, O₂ at 2.3 Å", "on_the_relaxed_bare_face": "each element's outermost atom lies at a depth of 0.0 Å for O and 1.0 Å for Hf", "note": "The lattice lengths are the unstrained crystal's, and the bare levels the strained film's.", "hse06_gap_eV": 6.01, "r2scan_rvv10_gap_without_spin_orbit_coupling_eV": 4.88, "spin_orbit_coupling_included": true, "bare_ionisation_energy_eV": 8.73, "bare_electron_affinity_eV": 2.72}, "fit": "3 cells of HfO₂(010) on 4 of NaN₃(01-12), with [10-1] along [2-1-10], in 77.9 Å² and 256 atoms; the film is strained by +1.7% and −2.8% in the plane and +0.7% along its normal", "values": {"valence_offset_eV": -0.79, "conduction_offset_eV": -0.01, "work_of_separation_J_per_m2": 1.02, "shortest_distance_across_A": 2.18, "interface_dipole_eV": 2.02, "alignment": "between types I and II, as the two conduction edges are nearly level"}, "standard_errors": {}, "definitions": {"valence_offset_eV": "The film's valence edge less the substrate's.", "conduction_offset_eV": "The film's conduction edge less the substrate's.", "work_of_separation_J_per_m2": "The energy to part the interface into two relaxed slabs, with the film still strained.", "shortest_distance_across_A": "The shortest distance between an atom of the substrate and one of the film.", "interface_dipole_eV": "How far joining raises the film's levels against the substrate's, from where a common vacuum level puts them."}, "search": ["the learned potential PET-MAD, with D3's dispersion, relaxed 32 placings, and has a work of separation of 1.01 J/m² for this one", "NaN₃ ends, before relaxing and in one cell of its face, in N, NaN at 0.4 Å, N at 0.9 Å, N at 2.9 Å", "HfO₂ ends, before relaxing and in one cell of its face, in O₂, Hf₂ at 0.9 Å, O₂ at 1.8 Å, O₂ at 2.3 Å"], "other_endings": [], "bonding": "shortest distance across 2.18 Å (O–Na, the film's atom first); contacts within 1.17 times their covalent radii and 0.7 Å of both atoms' shortest: O–Na 9.0 per nm² at 2.18–2.37 Å, Hf–N 5.1 per nm² at 2.22–2.38 Å", "structure": {"cell_A": [[-7.103, 0.0, 0.0], [-3.551, -10.964, 0.0], [0.0, 0.0, 53.76]], "symbols": "N Na N N N Na N N N Na N N N Na N N N Na N N N Na N N N Na N N N Na N N N Na N N N Na N N N Na N N N Na N N N Na N N N Na N N N Na N N N Na N N N Na N N N Na N N N Na N N N Na N N N Na N N N Na N N N Na N N N Na N N N Na N N N Na N N N Na N N N Na N N O O Hf Hf O O O O Hf Hf O O O O Hf Hf O O O O Hf Hf O O O O Hf Hf O O O O Hf Hf O O O O Hf Hf O O O O Hf Hf O O O O Hf Hf O O O O Hf Hf O O O O Hf Hf O O O O Hf Hf O O O O Hf Hf O O O O Hf Hf O O O O Hf Hf O O O O Hf Hf O O O O Hf Hf O O O O Hf Hf O O O O Hf Hf O O O O Hf Hf O O O O Hf Hf O O O O Hf Hf O O O O Hf Hf O O O O Hf Hf O O", "substrate_atoms": 112, "positions_from_the_learned_potential_A": [[-5.34, -3.12, 7.42], [-7.11, -1.53, 7.75], [-5.34, -4.25, 7.71], [-5.33, -5.39, 8.01], [-7.11, -1.91, 10.19], [-5.33, -0.27, 10.53], [-7.11, -3.02, 10.58], [-7.1, -4.12, 10.97], [-5.33, -0.77, 12.97], [-7.1, -4.6, 13.41], [-5.33, -1.86, 13.41], [-5.33, -2.95, 13.85], [-7.1, -5.1, 15.82], [-5.33, -3.45, 16.26], [-7.1, -0.71, 16.26], [-7.1, -1.8, 16.71], [-5.33, -3.95, 18.68], [-7.1, -2.3, 19.12], [-5.33, -5.04, 19.12], [-5.33, -0.65, 19.56], [-7.21, -2.79, 21.58], [-5.42, -1.05, 21.92], [-7.08, -3.82, 22.12], [-6.95, -4.85, 22.67], [-5.59, -1.1, 24.22], [-6.47, -4.78, 25.15], [-5.23, -1.66, 25.19], [-4.85, -2.18, 26.14], [-1.79, -3.12, 7.42], [-3.56, -1.53, 7.75], [-1.79, -4.25, 7.71], [-1.78, -5.39, 8.01], [-3.56, -1.91, 10.19], [-1.78, -0.27, 10.53], [-3.56, -3.02, 10.58], [-3.55, -4.12, 10.97], [-1.78, -0.77, 12.97], [-3.55, -4.6, 13.41], [-1.78, -1.86, 13.41], [-1.78, -2.95, 13.85], [-3.55, -5.1, 15.82], [-1.78, -3.45, 16.26], [-3.55, -0.71, 16.26], [-3.55, -1.8, 16.71], [-1.78, -3.95, 18.68], [-3.55, -2.3, 19.12], [-1.78, -5.04, 19.12], [-1.78, -0.65, 19.56], [-3.72, -2.93, 21.55], [-1.95, -1.16, 21.92], [-3.59, -3.92, 22.15], [-3.47, -4.93, 22.75], [-2.32, -1.8, 24.16], [-3.41, -5.55, 25.24], [-2.35, -2.59, 25.01], [-2.42, -3.37, 25.88], [-5.34, -8.6, 7.42], [-7.11, -7.02, 7.75], [-5.34, -9.73, 7.71], [-5.33, -10.87, 8.01], [-7.11, -7.39, 10.19], [-5.33, -5.76, 10.53], [-7.11, -8.5, 10.58], [-7.1, -9.61, 10.97], [-5.33, -6.25, 12.97], [-7.1, -10.08, 13.41], [-5.33, -7.34, 13.41], [-5.33, -8.44, 13.85], [-7.1, -10.58, 15.82], [-5.33, -8.93, 16.26], [-7.1, -6.19, 16.26], [-7.1, -7.29, 16.71], [-5.33, -9.43, 18.68], [-7.1, -7.78, 19.12], [-5.33, -10.52, 19.12], [-5.33, -6.14, 19.56], [-7.01, -8.19, 21.5], [-5.27, -6.6, 22.11], [-7.08, -9.27, 21.94], [-7.18, -10.36, 22.38], [-5.12, -7.41, 24.51], [-7.47, -10.12, 24.9], [-5.07, -8.36, 25.18], [-5.01, -9.34, 25.84], [-8.89, -8.6, 7.42], [-3.56, -7.02, 7.75], [-8.89, -9.73, 7.71], [-8.88, -10.87, 8.01], [-3.56, -7.39, 10.19], [-8.88, -5.76, 10.53], [-3.56, -8.5, 10.58], [-3.55, -9.61, 10.97], [-8.88, -6.25, 12.97], [-3.55, -10.08, 13.41], [-8.88, -7.34, 13.41], [-8.88, -8.44, 13.85], [-3.55, -10.58, 15.82], [-8.88, -8.93, 16.26], [-3.55, -6.19, 16.26], [-3.55, -7.29, 16.71], [-8.88, -9.43, 18.68], [-3.55, -7.78, 19.12], [-8.88, -10.52, 19.12], [-8.88, -6.14, 19.56], [-3.51, -8.23, 21.55], [-8.83, -6.62, 22.02], [-3.66, -9.3, 22.0], [-3.83, -10.38, 22.44], [-8.18, -6.24, 25.67], [-0.61, -0.28, 24.76], [-8.37, -7.15, 24.91], [-8.59, -8.04, 24.19], [-5.19, -9.13, 46.34], [-9.85, -10.3, 46.31], [-3.54, -8.8, 45.3], [-6.66, -1.01, 45.3], [-8.63, -8.46, 44.48], [-6.99, -10.41, 44.47], [-3.43, -10.3, 43.88], [-5.18, -8.46, 43.87], [-8.57, -10.16, 43.02], [-8.88, -6.82, 43.02], [-6.92, -9.42, 42.06], [-9.58, -8.51, 42.07], [-4.29, -10.32, 41.25], [-5.16, -0.26, 41.27], [-3.54, -8.6, 40.31], [-6.85, -1.04, 40.31], [-3.35, -6.63, 39.38], [-8.76, -8.54, 39.37], [-5.22, -1.22, 38.91], [-3.36, -10.28, 38.92], [-8.58, -10.21, 37.99], [-8.82, -6.81, 37.99], [-7.84, -8.5, 37.04], [-3.4, -7.59, 37.04], [-5.18, -9.42, 36.24], [-9.61, -10.33, 36.23], [-3.49, -8.64, 35.29], [-6.81, -1.08, 35.29], [-8.69, -8.45, 34.35], [-7.0, -10.36, 34.36], [-3.43, -10.36, 33.91], [-5.13, -8.46, 33.9], [-8.62, -10.18, 32.97], [-8.87, -6.78, 32.97], [-6.94, -9.39, 32.03], [-9.6, -8.49, 32.02], [-4.27, -10.33, 31.21], [-5.17, -0.29, 31.22], [-3.54, -8.65, 30.27], [-6.86, -1.05, 30.25], [-3.35, -6.65, 29.41], [-8.73, -8.49, 29.41], [-5.24, -1.29, 28.88], [-3.34, -10.28, 28.83], [-8.48, -10.2, 28.11], [-8.84, -6.96, 27.89], [-8.22, -8.64, 26.94], [-3.44, -7.15, 26.92], [-8.75, -5.47, 46.34], [-6.3, -6.65, 46.31], [-7.1, -5.14, 45.3], [-6.66, -8.32, 45.3], [-5.08, -4.8, 44.48], [-3.44, -6.76, 44.47], [-6.98, -6.64, 43.88], [-1.63, -4.81, 43.87], [-5.02, -6.51, 43.02], [-5.33, -3.17, 43.02], [-3.37, -5.77, 42.06], [-6.03, -4.85, 42.07], [-7.84, -6.67, 41.25], [-5.16, -7.57, 41.27], [-7.09, -4.95, 40.31], [-6.85, -8.35, 40.31], [-6.9, -2.98, 39.38], [-5.2, -4.88, 39.37], [-5.22, -8.53, 38.91], [-6.91, -6.63, 38.92], [-5.03, -6.56, 37.99], [-5.27, -3.15, 37.99], [-4.29, -4.84, 37.04], [-6.96, -3.93, 37.04], [-8.73, -5.76, 36.24], [-6.06, -6.67, 36.23], [-7.05, -4.98, 35.29], [-6.81, -8.38, 35.29], [-5.14, -4.8, 34.35], [-3.44, -6.7, 34.36], [-6.98, -6.71, 33.91], [-1.57, -4.81, 33.9], [-5.07, -6.53, 32.97], [-5.32, -3.12, 32.97], [-3.38, -5.75, 32.01], [-6.06, -4.83, 32.02], [-7.81, -6.67, 31.21], [-5.14, -7.59, 31.22], [-7.12, -4.97, 30.24], [-6.81, -8.33, 30.28], [-6.97, -3.0, 29.35], [-5.18, -4.84, 29.4], [-5.21, -8.55, 28.82], [-6.88, -6.65, 28.81], [-4.91, -6.51, 28.09], [-5.38, -3.29, 27.93], [-4.88, -4.96, 26.84], [-7.04, -3.6, 26.89], [-5.19, -1.82, 46.34], [-2.75, -2.99, 46.31], [-3.54, -1.49, 45.3], [-3.1, -4.66, 45.3], [-1.53, -1.15, 44.48], [-6.99, -3.11, 44.47], [-3.43, -2.99, 43.88], [-5.18, -1.16, 43.87], [-1.47, -2.85, 43.02], [-5.33, -10.48, 43.02], [-6.92, -2.12, 42.06], [-2.48, -1.2, 42.07], [-4.29, -3.01, 41.25], [-1.61, -3.92, 41.27], [-3.54, -1.29, 40.31], [-3.3, -4.7, 40.31], [-6.9, -10.29, 39.38], [-1.65, -1.23, 39.37], [-1.67, -4.87, 38.91], [-3.36, -2.97, 38.92], [-1.48, -2.9, 37.99], [-5.27, -10.46, 37.99], [-0.74, -1.19, 37.04], [-3.4, -0.28, 37.04], [-5.18, -2.11, 36.24], [-2.51, -3.02, 36.23], [-3.49, -1.33, 35.29], [-3.25, -4.73, 35.29], [-1.59, -1.14, 34.35], [-7.0, -3.05, 34.36], [-3.43, -3.05, 33.91], [-5.13, -1.15, 33.9], [-1.52, -2.87, 32.97], [-5.32, -10.43, 32.97], [-6.93, -2.1, 32.01], [-2.5, -1.19, 32.01], [-4.24, -3.02, 31.22], [-1.59, -3.94, 31.22], [-3.55, -1.34, 30.25], [-3.24, -4.68, 30.25], [-6.91, -10.27, 29.42], [-1.67, -1.16, 29.3], [-1.67, -4.92, 28.79], [-3.35, -3.0, 28.82], [-1.44, -2.79, 27.86], [-5.33, -10.52, 27.84], [-0.91, -1.08, 26.89], [-3.49, -0.02, 26.95]], "relaxed_positions_A": [[-5.34, -3.12, 7.42], [-7.11, -1.53, 7.75], [-5.34, -4.25, 7.71], [-5.33, -5.39, 8.01], [-7.11, -1.91, 10.19], [-5.33, -0.27, 10.53], [-7.11, -3.02, 10.58], [-7.1, -4.12, 10.97], [-5.33, -0.77, 12.97], [-7.1, -4.6, 13.41], [-5.33, -1.86, 13.41], [-5.33, -2.95, 13.85], [-7.1, -5.1, 15.82], [-5.33, -3.45, 16.26], [-7.1, -0.71, 16.26], [-7.1, -1.8, 16.71], [-5.33, -3.95, 18.68], [-7.1, -2.3, 19.12], [-5.33, -5.04, 19.12], [-5.33, -0.65, 19.56], [-7.2, -2.78, 21.57], [-5.44, -1.0, 21.99], [-7.08, -3.8, 22.12], [-6.95, -4.83, 22.69], [-5.51, -0.8, 24.36], [-6.4, -4.71, 25.13], [-5.19, -1.57, 25.19], [-4.85, -2.33, 25.99], [-1.79, -3.12, 7.42], [-3.56, -1.53, 7.75], [-1.79, -4.25, 7.71], [-1.78, -5.39, 8.01], [-3.56, -1.91, 10.19], [-1.78, -0.27, 10.53], [-3.56, -3.02, 10.58], [-3.55, -4.12, 10.97], [-1.78, -0.77, 12.97], [-3.55, -4.6, 13.41], [-1.78, -1.86, 13.41], [-1.78, -2.95, 13.85], [-3.55, -5.1, 15.82], [-1.78, -3.45, 16.26], [-3.55, -0.71, 16.26], [-3.55, -1.8, 16.71], [-1.78, -3.95, 18.68], [-3.55, -2.3, 19.12], [-1.78, -5.04, 19.12], [-1.78, -0.65, 19.56], [-3.76, -2.92, 21.55], [-1.98, -1.15, 21.91], [-3.61, -3.91, 22.16], [-3.47, -4.91, 22.77], [-2.19, -1.98, 24.1], [-3.4, -5.6, 25.23], [-2.29, -2.72, 24.98], [-2.4, -3.47, 25.89], [-5.34, -8.6, 7.42], [-7.11, -7.02, 7.75], [-5.34, -9.73, 7.71], [-5.33, -10.87, 8.01], [-7.11, -7.39, 10.19], [-5.33, -5.76, 10.53], [-7.11, -8.5, 10.58], [-7.1, -9.61, 10.97], [-5.33, -6.25, 12.97], [-7.1, -10.08, 13.41], [-5.33, -7.34, 13.41], [-5.33, -8.44, 13.85], [-7.1, -10.58, 15.82], [-5.33, -8.93, 16.26], [-7.1, -6.19, 16.26], [-7.1, -7.29, 16.71], [-5.33, -9.43, 18.68], [-7.1, -7.78, 19.12], [-5.33, -10.52, 19.12], [-5.33, -6.14, 19.56], [-6.97, -8.19, 21.46], [-5.25, -6.59, 22.1], [-7.07, -9.26, 21.93], [-7.18, -10.32, 22.42], [-5.16, -7.41, 24.47], [-7.55, -9.9, 24.99], [-5.12, -8.35, 25.15], [-5.09, -9.32, 25.83], [-8.89, -8.6, 7.42], [-3.56, -7.02, 7.75], [-8.89, -9.73, 7.71], [-8.88, -10.87, 8.01], [-3.56, -7.39, 10.19], [-8.88, -5.76, 10.53], [-3.56, -8.5, 10.58], [-3.55, -9.61, 10.97], [-8.88, -6.25, 12.97], [-3.55, -10.08, 13.41], [-8.88, -7.34, 13.41], [-8.88, -8.44, 13.85], [-3.55, -10.58, 15.82], [-8.88, -8.93, 16.26], [-3.55, -6.19, 16.26], [-3.55, -7.29, 16.71], [-8.88, -9.43, 18.68], [-3.55, -7.78, 19.12], [-8.88, -10.52, 19.12], [-8.88, -6.14, 19.56], [-3.48, -8.23, 21.53], [-8.8, -6.59, 21.97], [-3.68, -9.29, 21.98], [-3.88, -10.36, 22.43], [-8.04, -6.23, 25.86], [-0.65, -0.29, 24.75], [-8.25, -6.99, 24.96], [-8.48, -7.72, 24.1], [-5.19, -9.17, 46.32], [-9.85, -10.35, 46.29], [-3.54, -8.84, 45.28], [-6.65, -1.05, 45.28], [-8.63, -8.5, 44.46], [-6.99, -10.46, 44.45], [-3.43, -10.34, 43.86], [-5.18, -8.51, 43.85], [-8.57, -10.21, 43.0], [-8.88, -6.87, 43.0], [-6.92, -9.47, 42.04], [-9.58, -8.55, 42.05], [-4.29, -10.37, 41.23], [-5.16, -0.31, 41.25], [-3.54, -8.65, 40.29], [-6.85, -1.09, 40.29], [-3.35, -6.68, 39.36], [-8.75, -8.58, 39.35], [-5.22, -1.26, 38.9], [-3.36, -10.33, 38.91], [-8.58, -10.26, 37.97], [-8.82, -6.85, 37.97], [-7.84, -8.54, 37.03], [-3.4, -7.63, 37.02], [-5.18, -9.46, 36.22], [-9.61, -10.37, 36.21], [-3.49, -8.68, 35.27], [-6.8, -1.12, 35.27], [-8.69, -8.5, 34.33], [-6.99, -10.4, 34.34], [-3.43, -10.41, 33.89], [-5.12, -8.51, 33.88], [-8.62, -10.23, 32.95], [-8.87, -6.82, 32.95], [-6.94, -9.42, 32.02], [-9.62, -8.53, 32.02], [-4.28, -10.37, 31.2], [-5.17, -0.31, 31.18], [-3.54, -8.69, 30.26], [-6.86, -1.09, 30.24], [-3.35, -6.7, 29.4], [-8.73, -8.54, 29.39], [-5.24, -1.32, 28.84], [-3.35, -10.31, 28.83], [-8.49, -10.25, 28.12], [-8.84, -7.01, 27.89], [-8.29, -8.72, 26.91], [-3.42, -7.19, 26.89], [-8.74, -5.52, 46.32], [-6.3, -6.69, 46.29], [-7.09, -5.19, 45.28], [-6.65, -8.36, 45.28], [-5.07, -4.85, 44.46], [-3.43, -6.8, 44.45], [-6.98, -6.69, 43.86], [-1.63, -4.86, 43.85], [-5.02, -6.55, 43.0], [-5.33, -3.21, 43.0], [-3.37, -5.81, 42.04], [-6.03, -4.9, 42.05], [-7.84, -6.71, 41.23], [-5.16, -7.62, 41.25], [-7.09, -4.99, 40.29], [-6.85, -8.4, 40.29], [-6.9, -3.02, 39.36], [-5.2, -4.93, 39.35], [-5.22, -8.57, 38.9], [-6.91, -6.67, 38.91], [-5.03, -6.6, 37.97], [-5.27, -3.2, 37.97], [-4.29, -4.89, 37.03], [-6.95, -3.98, 37.02], [-8.73, -5.81, 36.22], [-6.06, -6.72, 36.21], [-7.04, -5.03, 35.27], [-6.8, -8.43, 35.27], [-5.14, -4.84, 34.33], [-3.44, -6.75, 34.34], [-6.98, -6.75, 33.89], [-1.57, -4.85, 33.88], [-5.07, -6.57, 32.95], [-5.31, -3.17, 32.95], [-3.39, -5.78, 32.01], [-6.07, -4.87, 32.0], [-7.82, -6.71, 31.19], [-5.14, -7.62, 31.2], [-7.11, -5.01, 30.22], [-6.81, -8.38, 30.27], [-6.97, -3.04, 29.35], [-5.18, -4.89, 29.37], [-5.21, -8.59, 28.8], [-6.88, -6.69, 28.8], [-4.91, -6.56, 28.07], [-5.36, -3.32, 27.91], [-4.86, -5.0, 26.84], [-7.02, -3.62, 26.9], [-5.19, -1.86, 46.32], [-2.75, -3.04, 46.29], [-3.54, -1.53, 45.28], [-3.1, -4.71, 45.28], [-1.52, -1.19, 44.46], [-6.99, -3.15, 44.45], [-3.43, -3.03, 43.86], [-5.18, -1.2, 43.85], [-1.47, -2.9, 43.0], [-5.33, -10.52, 43.0], [-6.92, -2.16, 42.04], [-2.48, -1.24, 42.05], [-4.29, -3.06, 41.23], [-1.61, -3.96, 41.25], [-3.54, -1.34, 40.29], [-3.3, -4.74, 40.29], [-6.9, -10.33, 39.36], [-1.65, -1.27, 39.35], [-1.66, -4.92, 38.9], [-3.36, -3.02, 38.91], [-1.47, -2.95, 37.97], [-5.27, -10.51, 37.97], [-0.73, -1.24, 37.03], [-3.4, -0.32, 37.02], [-5.18, -2.15, 36.22], [-2.51, -3.06, 36.21], [-3.49, -1.37, 35.27], [-3.25, -4.78, 35.27], [-1.58, -1.19, 34.33], [-6.99, -3.09, 34.34], [-3.43, -3.1, 33.89], [-5.12, -1.2, 33.88], [-1.52, -2.92, 32.95], [-5.31, -10.48, 32.95], [-6.94, -2.13, 32.0], [-2.5, -1.22, 32.0], [-4.25, -3.06, 31.2], [-1.59, -3.97, 31.2], [-3.55, -1.39, 30.24], [-3.24, -4.72, 30.24], [-6.91, -10.33, 29.41], [-1.67, -1.21, 29.3], [-1.67, -4.96, 28.78], [-3.35, -3.04, 28.8], [-1.43, -2.83, 27.85], [-5.34, -10.56, 27.85], [-0.91, -1.1, 26.89], [-3.49, -0.09, 26.96]], "largest_force_eV_per_A": 0.064}, "notes_on_the_results": {"warnings": ["The joined cell has rearranged, moving an atom of N in NaN₃ by 2.0 Å, and another search could end elsewhere."]}, "run_times": ["structure search with the learned potential PET-MAD and D3 (256 atoms): 864 s on 16 vCPUs (AMD EPYC).", "r²SCAN+rVV10 potentials and edges of a bulk crystal in our DFT code, 2 runs (4 to 24 atoms): 3 to 12 s each on 16 vCPUs (AMD EPYC, Intel Xeon).", "HSE06 band edges of a bulk crystal in our DFT code (4 atoms): 7 s on 16 vCPUs (AMD EPYC).", "HSE06 band edges of a bulk crystal in our DFT code (24 atoms): 25 s on 60 vCPUs (AMD EPYC).", "r²SCAN+rVV10 relaxation of a slab in our DFT code, 3 runs (112 to 256 atoms): 77 to 1,056 s each on 16 vCPUs (AMD EPYC).", "r²SCAN+rVV10 single point of a slab in our DFT code, 3 runs (112 to 256 atoms): 67 to 341 s each on 16 vCPUs (AMD EPYC, Intel Xeon)."]}